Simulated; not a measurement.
{"formula": "Cs2CeTe3O12", "space_group": "R-3m", "property": "Bader charges", "method": {"name": "r²SCAN, with Bader's analysis of the density", "program": "our DFT code", "known_error": "In our tests on over 100 crystals, our DFT code's and VASP's mean charges of an element differed by 0.01 e in the median, and by about 0.3 e at most, in perchlorates, where our DFT code's match a calculation with all the electrons."}, "notes": ["A Bader charge is not an oxidation state: in a salt it's usually smaller, and in an alloy it also counts how the atoms share the space.", "Our own script averages the atoms' charges, and gives any maximum of the density on a bond between two like atoms of a non-metal or metalloid to those atoms.", "The values leave out spin–orbit coupling.", "The remaining notes are on the crystal's structure and ground state.", "The gap in r²SCAN is typically 20 to 30% too narrow, by our tests."], "values": {"mean_charges_e": {"Cs": 0.91, "Ce": 2.46, "Te": 3.5, "O": -1.23}, "mean_basin_volumes_Å3": {"Cs": 37.1, "Ce": 15.7, "Te": 8.5, "O": 15.0}}, "structure": {"cell": {"a": 7.288, "c": 19.26}, "sites": [["Cs", "6c", 0, 0, 0.3808], ["Ce", "3a", 0, 0, 0], ["Te", "9d", 0.5, 0, 0.5], ["O", "18h", 0.1311, 0.8689, 0.1837], ["O", "18h", 0.1387, 0.8613, 0.9292]], "relaxed_in": "r²SCAN", "starting_structure": "a guess, made by putting other elements into another crystal's structure, and relaxing or resizing it with learned potentials"}, "ground_state": {"method": "r²SCAN", "program": "our DFT code", "energy_above_hull_meV_per_atom": 0, "magnetic_order": "none"}, "run_times": {"this_property": ["Our DFT code, r²SCAN single point with Bader charges (18 atoms, 5×5×5 k-mesh): 50 s on 4 vCPUs (Intel Xeon)."]}}